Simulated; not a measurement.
{"material": "I4/mmm MoSi₂(001) on Fm-3m Rb₂PbCl₆(100)", "family": "metals on semiconductors and insulators", "design": {"substrate": "Rb2PbCl6", "film": "MoSi2", "fit": 1}, "method": "One abrupt interface between two stoichiometric slabs in vacuum, at 0 K, with the film strained to the substrate. Indices are on the axes of each space group's standard setting. Each crystal was relaxed beforehand in r²SCAN+rVV10 in VASP. The learned potential PET-MAD ranked its faces and endings, and with D3 chose the arrangement, and but for magnetic metals and some other magnets set the film's thinning and inner displacements and each slab's far face, which DFT holds as they are. r²SCAN+rVV10 in our DFT code (PAW, 480 eV, dipole correction) relaxed up to 6 Å on each side of the interface, and the same atoms of each slab alone, for up to three pairs of endings. The values are those of the pair with the highest work of separation less the cost of its two cuts, which is the potential's less what the bare slabs gain in DFT. Band edges are those of the unstrained bulk crystals in HSE06, plus any spin–orbit shift from r²SCAN in VASP, lined up by the atoms' potentials in each slab's middle, and followed to the interface along any field there.", "check_against_measurements": {"summary": "The barriers were compared with published measurements on 249 pairs, whatever face was measured and with a pair's two barriers related by its measured gap, and were 0.45 eV off for electrons and 0.53 for holes (root mean square), with the largest misses on wide gaps. Their differences between two substrates under one metal beat predicting none, though for electrons only narrowly without the gaps of over 5 eV, but those between two metals on one substrate didn't: they were 0.44 eV off against 0.38, though 70% of those measured at 0.2 eV or more had the right sign. The works were compared with those of 62 pairs, mostly from liquid drops on ceramics or glass and then raised by 28% (the median by which the solid metals' calculated surface energies exceed their liquids' measured surface tensions), and were 0.76 J/m² too high on average, most of all on nitrides, SiC and diamond, and their differences were worse than predicting none (1.04 against 0.54 J/m²). The dipole is unchecked. Where two metals' barriers were calculated to differ by 0.65 eV or more, the measured difference was typically a third of that, so a ranking of metals is the calculation's, and may not hold in real contacts. The 25 electron barriers that were calculated at 0.6 eV or less, with 1.5 eV or more for holes, were 0.5 eV too low on average. About a fifth of the library was added after this comparison: most of its magnets, ordered alloys and semimetals, every crystal of over 24 atoms, and those with Pr, Nd or a noble gas. Eleven electron barriers with those metals, seven of them Cr's, were then 0.77 eV off, or 0.43 without Cr on BN, which was 2.2 eV too low. Three more were stopped unfinished.", "properties": {"electron barrier": {"bar": "missed, with an error in a change of substrate of 0.63 eV, against a bar of 0.40 and 1.31 for predicting no change", "least_change_taken_as_resolved": "0.65 eV"}, "hole barrier": {"bar": "missed, with an error in a change of substrate of 0.80 eV, against a bar of 0.40 and 1.71 for predicting no change", "least_change_taken_as_resolved": "0.8 eV"}}, "failed": {"a barrier's change between two metals on one substrate": "an error of 0.44 eV, against a bar of 0.40 and 0.38 for predicting no change", "work of separation": "an error in a change of 1.04 J/m², against a bar of 0.45 and 0.54 for predicting no change"}}, "known_limit": "Against measurements of liquid metals on crystals with a gap, this method's works of separation did worse than predicting no change. They are those of ideal, clean faces, and can be many times the measured ones, above all on diamond, SiC and nitrides. Our DFT code often warns that a k-mesh, which is shifted off Γ, lacks the crystal's symmetry. For 107 bulk crystals with that warning, the HSE06 gaps were within 0.1 eV of VASP's. Its effect on the slabs is untested.", "warnings": ["Nothing tests how far the two crystals would react in time, or whether this interface could be grown. Other faces, endings or oxygen contents can give very different values."], "caution": "Some of these results are doubtful; see the notes after them.", "substrate": {"formula": "Rb2PbCl6", "space_group": "Fm-3m", "lattice_lengths_A": [10.141, 10.141, 10.141], "face": "(100)", "cells_in_the_ending": 1, "outer_planes_before_relaxing": "RbCl, PbCl₄ at 2.5 Å (the cut goes through a plane of Rb₂Cl₂, and leaves it partly filled, with RbCl)", "on_the_relaxed_bare_face": "each element's outermost atom lies at a depth of 0.0 Å for Cl, 0.5 Å for Rb and 2.6 Å for Pb", "hse06_gap_eV": 2.28, "r2scan_rvv10_gap_without_spin_orbit_coupling_eV": 1.46, "spin_orbit_coupling_included": true, "bare_ionisation_energy_eV": 6.99, "bare_electron_affinity_eV": 4.71}, "film": {"formula": "MoSi2", "space_group": "I4/mmm", "lattice_lengths_A": [3.198, 3.198, 7.817], "face": "(001)", "cells_in_the_ending": 1, "outer_planes_before_relaxing": "Si, Mo at 1.3 Å, Si at 2.6 Å", "on_the_relaxed_bare_face": "each element's outermost atom lies at a depth of 0.0 Å for Si and 1.2 Å for Mo", "note": "The lattice lengths are the unstrained crystal's, and the bare levels the strained film's.", "bare_work_function_eV": 4.6}, "fit": "5 cells of MoSi₂(001) on 1 of Rb₂PbCl₆(100), with [2-10] along [011], in 51.4 Å² and 90 atoms; the film is strained by +0.3% and +0.3% in the plane and +0.2% along its normal", "values": {"electron_barrier_eV": 0.37, "hole_barrier_eV": 1.9, "work_of_separation_J_per_m2": 0.48, "shortest_distance_across_A": 2.14, "interface_dipole_eV": -0.48}, "standard_errors": {}, "definitions": {"electron_barrier_eV": "The substrate's conduction edge less the Fermi level.", "hole_barrier_eV": "The Fermi level less the substrate's valence edge.", "work_of_separation_J_per_m2": "The energy to part the interface into two relaxed slabs, with the film still strained.", "shortest_distance_across_A": "The shortest distance between an atom of the substrate and one of the film.", "interface_dipole_eV": "How far joining raises the film's levels against the substrate's, from where a common vacuum level puts them."}, "search": ["the learned potential PET-MAD, with D3's dispersion, relaxed 32 placings, and has a work of separation of 0.45 J/m² for this one", "Rb₂PbCl₆ ends, before relaxing and in one cell of its face, in RbCl, PbCl₄ at 2.5 Å (the cut goes through a plane of Rb₂Cl₂, and leaves it partly filled, with RbCl)", "MoSi₂ ends, before relaxing and in one cell of its face, in Si, Mo at 1.3 Å, Si at 2.6 Å"], "other_endings": [], "bonding": "shortest distance across 2.14 Å (Si–Cl, the film's atom first); contacts within 1.17 times their covalent radii and 0.7 Å of both atoms' shortest: Si–Cl 1.9 per nm² at 2.14 Å, Si–Rb 3.9 per nm² at 3.65–3.69 Å", "structure": {"cell_A": [[7.171, 0.0, 0.0], [0.0, 7.171, 0.0], [0.0, 0.0, 51.84]], "symbols": "Rb Cl Pb Cl Cl Cl Cl Cl Rb Rb Cl Pb Cl Cl Cl Cl Cl Rb Rb Cl Pb Cl Cl Cl Cl Cl Rb Rb Cl Pb Cl Cl Cl Cl Cl Rb Rb Cl Pb Cl Cl Cl Cl Cl Rb Si Mo Si Si Mo Si Si Mo Si Si Mo Si Si Mo Si Si Mo Si Si Mo Si Si Mo Si Si Mo Si Si Mo Si Si Mo Si Si Mo Si Si Mo Si Si Mo Si Si Mo Si", "substrate_atoms": 45, "positions_from_the_learned_potential_A": [[7.16, 3.58, 7.32], [7.17, 7.16, 6.78], [0.0, 7.16, 9.34], [5.39, 1.79, 9.38], [1.78, 5.36, 9.37], [5.39, 5.36, 9.38], [1.78, 1.79, 9.37], [0.01, 7.17, 11.88], [3.59, 7.17, 11.9], [0.0, 3.58, 11.98], [3.58, 3.58, 11.94], [3.59, 3.59, 14.48], [1.79, 5.38, 14.48], [5.38, 1.79, 14.48], [1.79, 1.79, 14.48], [5.38, 5.38, 14.48], [3.59, 3.59, 17.01], [0.0, 3.59, 17.02], [3.59, 0.0, 17.02], [0.0, 0.0, 17.02], [0.0, 0.0, 19.55], [5.38, 1.79, 19.55], [1.79, 5.38, 19.55], [5.38, 5.38, 19.55], [1.79, 1.79, 19.55], [0.0, 0.0, 22.08], [3.59, 0.0, 22.09], [0.0, 3.59, 22.09], [3.59, 3.59, 22.09], [3.59, 3.59, 24.62], [1.79, 5.38, 24.62], [5.38, 1.79, 24.62], [1.79, 1.79, 24.62], [5.38, 5.38, 24.62], [3.63, 3.56, 27.19], [7.12, 3.61, 27.04], [3.52, 7.15, 27.17], [6.99, 0.1, 27.13], [7.13, 0.01, 29.65], [5.41, 1.91, 30.05], [1.7, 5.24, 29.53], [5.26, 5.45, 30.12], [1.94, 1.64, 29.97], [0.51, 6.84, 32.78], [0.19, 3.64, 31.75], [0.45, 6.8, 45.06], [1.17, 1.78, 43.83], [0.45, 6.8, 42.57], [6.9, 4.65, 41.27], [0.45, 6.8, 40.0], [1.16, 1.78, 38.72], [0.45, 6.8, 37.43], [1.17, 1.78, 36.16], [0.45, 6.8, 34.92], [1.88, 3.93, 45.06], [2.6, 6.08, 43.83], [1.88, 3.93, 42.57], [1.17, 1.78, 41.27], [1.88, 3.93, 40.0], [2.6, 6.08, 38.72], [1.89, 3.93, 37.42], [2.61, 6.09, 36.16], [1.9, 3.96, 34.92], [4.75, 5.36, 45.06], [5.47, 0.34, 43.83], [4.75, 5.36, 42.57], [4.03, 3.21, 41.27], [4.75, 5.36, 40.0], [5.47, 0.34, 38.72], [4.76, 5.35, 37.42], [5.46, 0.33, 36.16], [4.78, 5.37, 34.91], [6.19, 2.49, 45.06], [6.9, 4.65, 43.83], [6.19, 2.49, 42.57], [5.47, 0.34, 41.27], [6.19, 2.5, 40.0], [6.9, 4.65, 38.72], [6.18, 2.49, 37.42], [6.91, 4.64, 36.15], [6.18, 2.46, 34.92], [3.32, 1.06, 45.06], [4.03, 3.21, 43.83], [3.32, 1.06, 42.57], [2.6, 6.08, 41.27], [3.32, 1.06, 40.0], [4.03, 3.21, 38.72], [3.31, 1.07, 37.43], [4.04, 3.21, 36.15], [3.31, 1.05, 34.93]], "relaxed_positions_A": [[7.16, 3.58, 7.32], [7.17, 7.16, 6.78], [0.0, 7.16, 9.34], [5.39, 1.79, 9.38], [1.78, 5.36, 9.37], [5.39, 5.36, 9.38], [1.78, 1.79, 9.37], [0.01, 7.17, 11.88], [3.59, 7.17, 11.9], [0.0, 3.58, 11.98], [3.58, 3.58, 11.94], [3.59, 3.59, 14.48], [1.79, 5.38, 14.48], [5.38, 1.79, 14.48], [1.79, 1.79, 14.48], [5.38, 5.38, 14.48], [3.59, 3.59, 17.01], [0.0, 3.59, 17.02], [3.59, 0.0, 17.02], [0.0, 0.0, 17.02], [0.0, 0.0, 19.55], [5.38, 1.79, 19.55], [1.79, 5.38, 19.55], [5.38, 5.38, 19.55], [1.79, 1.79, 19.55], [0.0, 0.0, 22.08], [3.59, 0.0, 22.09], [0.0, 3.59, 22.09], [3.59, 3.59, 22.09], [3.59, 3.59, 24.62], [1.79, 5.38, 24.62], [5.38, 1.79, 24.62], [1.79, 1.79, 24.62], [5.38, 5.38, 24.62], [3.62, 3.57, 27.16], [7.14, 3.57, 27.1], [3.53, 7.16, 27.21], [6.99, 0.03, 27.1], [7.13, -0.02, 29.61], [5.38, 1.88, 29.93], [1.76, 5.26, 29.52], [5.27, 5.38, 30.03], [1.91, 1.71, 29.76], [0.51, 6.87, 32.77], [0.22, 3.58, 31.68], [0.46, 6.81, 45.1], [1.17, 1.79, 43.87], [0.46, 6.81, 42.61], [6.91, 4.66, 41.31], [0.46, 6.81, 40.04], [1.17, 1.79, 38.75], [0.46, 6.81, 37.46], [1.19, 1.78, 36.14], [0.46, 6.81, 34.9], [1.89, 3.94, 45.1], [2.61, 6.09, 43.87], [1.89, 3.94, 42.61], [1.17, 1.79, 41.31], [1.89, 3.94, 40.04], [2.61, 6.09, 38.75], [1.89, 3.95, 37.44], [2.6, 6.08, 36.14], [1.89, 3.94, 34.96], [4.76, 5.37, 45.1], [5.48, 0.35, 43.87], [4.76, 5.37, 42.61], [4.04, 3.22, 41.31], [4.76, 5.37, 40.04], [5.48, 0.35, 38.75], [4.77, 5.37, 37.44], [5.48, 0.36, 36.14], [4.75, 5.38, 34.95], [6.19, 2.5, 45.1], [6.91, 4.66, 43.87], [6.19, 2.5, 42.61], [5.48, 0.35, 41.31], [6.19, 2.51, 40.04], [6.91, 4.66, 38.75], [6.2, 2.5, 37.44], [6.9, 4.67, 36.14], [6.19, 2.5, 34.96], [3.33, 1.07, 45.1], [4.04, 3.22, 43.87], [3.33, 1.07, 42.61], [2.61, 6.09, 41.31], [3.33, 1.07, 40.04], [4.04, 3.22, 38.75], [3.32, 1.07, 37.44], [4.04, 3.22, 36.18], [3.33, 1.07, 34.96]], "largest_force_eV_per_A": 0.034}, "notes_on_the_results": {"warnings": ["Rb₂PbCl₆'s bare levels, and so the dipole, are those of its partly filled plane, and may be far from a real surface's. So may the line-up, where the crystals hardly bond."]}, "run_times": ["structure search with the learned potential PET-MAD and D3 (90 atoms): 155 s on 16 vCPUs (Intel Xeon).", "r²SCAN+rVV10 potentials and edges of a bulk crystal in our DFT code (9 atoms): 5 s on 16 vCPUs (AMD EPYC).", "HSE06 band edges of a bulk crystal in our DFT code (9 atoms): 6 s on 16 vCPUs (AMD EPYC).", "r²SCAN+rVV10 relaxation of a slab in our DFT code, 3 runs (45 to 90 atoms): 23 to 106 s each on 16 vCPUs (AMD EPYC).", "r²SCAN+rVV10 single point of a slab in our DFT code, 3 runs (45 to 90 atoms): 41 to 196 s each on 16 vCPUs (AMD EPYC, Intel Xeon)."]}